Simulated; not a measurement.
{"property": "how strain changes a point defect's energies", "host": "β-Ga2O3", "formula": "Ga2O3", "defect": "C on a site of O paired with an interstitial Ga", "symbol": "C_O–Ga_i", "method": "Plane-wave PAW DFT, in a supercell of 170 sites with one k-point away from Γ, Gaussian smearing of 0.01 eV and no symmetry, at 0 K and without vibrations, dispersion or spin–orbit coupling. Each charge starts from its own lowest site, structure and spin, which a search of many sites, rebonded shapes and random moves had found in r²SCAN and HSE06, without strain and with an older build. HSE06 relaxed the atoms to 0.005 eV/Å without strain, and to 0.01 at each strain of the series. DD-r²SCAN and r²SCAN each moved the atoms again, without strain. Each method has its own lattice and elastic constants, and its cutoff's middle is 510 eV in HSE06, 570 eV in DD-r²SCAN and 570 eV in r²SCAN. DD-r²SCAN is a dielectric-dependent global hybrid on r²SCAN, whose 26.5% of exact exchange is the inverse of r²SCAN's optical permittivity. G₀W₀ gives only the slope of the host's gap, on r²SCAN's orbitals and lattice and among 4×2×2 k-points, and warned that its gap or screening isn't converged. Each relaxed cell was searched for lower electronic states. A strained one starts from the unstrained structure and magnetic order, so another form may come lower under strain. Dipoles come from the stress less the perfect supercell's, averaged over the defect's own symmetry. Charged formation energies have Kumagai and Oba's correction, with r²SCAN's static permittivity and its slope in the strain. Their dipoles take the band edge's own slope, in place of the program's estimated offset.", "known_error": "Against measurements, and as a share of their mean size, HSE06 missed the volumes of 12 dopants in Si, Ge, GaAs and diamond by 20% on average, the pressure shifts of 16 levels in Si, Ge, GaAs and InP by 19%, and the traceless dipoles of 6 defects in Si and diamond by 26%, with every clear sign right. Most of those levels' shifts are largely the band's own. No other host was checked, and so no oxide or nitride.", "definitions": "Strain and stress are positive in tension. The conventional cell's a lies along x and its b in the plane of x and y, and tensors are listed as xx, yy, zz, yz, xz and xy. The elastic dipole is minus the formation energy's slope in the strain, with the atoms' chemical potentials fixed. The relaxation volume is that energy's slope in the pressure, where 1 Å³ is 6.24 meV/GPa. It's the crystal's change of volume at a fixed number of sites. An atom's listed neighbours are only its nearest, and may leave out bonds that are over about a tenth longer. A charged defect's values depend on where its electrons go, and have the Fermi level tied to the valence band's top unless they name the conduction band. Where a strain splits either edge, dipoles and slopes take its mean, while the series takes the highest valence state and the lowest conduction one. Under biaxial strain the crystal is a film on the named plane with a free face, and under uniaxial stress a bar along the named direction with free sides, both by linear elasticity. The values hold only for the printed form and its copies under the host's symmetry. Any form on an unlike site or along an unlike bond wasn't strained, though it can lie close in energy and have slopes of the other sign.", "notes": ["By the search it can also take the charge +6 and +7, at which it wasn't strained."], "host_crystal": {"space_group": "C2/m", "a_b_c_Å": {"HSE06": [12.279, 3.042, 5.808], "DD-r²SCAN": [12.163, 3.017, 5.77], "r²SCAN": [12.256, 3.04, 5.809]}, "β_in_HSE06_degrees": 103.8, "volume_per_atom_Å3": {"HSE06": 10.53, "DD-r²SCAN": 10.28, "r²SCAN": 10.51}, "bulk_modulus_GPa": {"HSE06": 181, "DD-r²SCAN": 197, "r²SCAN": 181}, "elastic_constants_in_HSE06_GPa": {"C11": 246, "C12": 127, "C13": 135, "C15": -19, "C22": 357, "C23": 81, "C25": 14, "C33": 358, "C35": 8, "C44": 52, "C46": 18, "C55": 76, "C66": 99}, "band_gap_eV": {"HSE06": 4.19, "DD-r²SCAN": 5.74, "r²SCAN": 3.02}, "gap_under_pressure_meV_per_GPa": {"HSE06": 46.3, "DD-r²SCAN": 44.7, "r²SCAN": 45.0, "G₀W₀": 53.8}, "dipole_to_add_per_unit_charge_for_the_conduction_band_in_HSE06_eV": [8.4, 7.8, 9.0, 0.0, -0.6, 0.0]}, "states": [{"charge": 3, "net_spin_μB": 0, "structure_in_HSE06": {"point_group_within_0.1_Å": "1", "in_words": "One C has 1 O at 1.53 Å and 3 Ga at 1.91 to 2.01 Å, and lies 0.64 Å from a site of O, which in the perfect crystal has 3 neighbours at a mean 1.87 Å. One Ga lies between the sites, with 1 O at 1.79 Å, 1 C at 1.91 Å and 2 O at 1.94 to 1.98 Å. One Ga lies between the sites, with 4 O at 1.81 to 1.86 Å and 1 Ga at 2.58 Å. A site of Ga, which in the perfect crystal has 4 neighbours at a mean 1.84 Å, is empty, with 1 O at 1.66 Å, 2 O at 2.04 to 2.09 Å and 1 C at 2.07 Å from its middle. The host's other largest moves are Ga by 0.71 Å, O by 0.65 Å and O by 0.31 Å.", "nearest_atoms_Å": ["C 0.93 1.17 0.87", "Ga 0.94 -0.39 -0.24", "Ga -1.78 -0.38 -0.58", "O 0.55 1.09 2.35", "O -0.35 -0.42 -1.69", "O 1.04 -2.10 0.29", "O -2.92 1.07 -0.70", "O -2.90 -1.86 -0.71", "O -1.68 -0.40 1.25", "Ga -0.01 2.63 0.01", "O 2.88 -0.42 -0.62", "Ga 2.92 1.28 0.65", "Ga -3.73 -0.41 1.11"]}, "Bader_charges_and_volumes_in_HSE06": "C -0.77 e and 10.9 Å³; Ga +1.71 e and 8.7 Å³; Ga +1.91 e and 8.2 Å³; the perfect host's Ga +2.01 e and 7.7 Å³; the perfect host's O -1.34 e and 12.4 Å³", "elastic_dipole_eV": {"HSE06": [26.8, 27.3, 15.5, -0.8, 2.1, -1.4], "DD-r²SCAN": [29.2, 28.4, 15.8, -0.8, 2.5, -1.5], "r²SCAN": [26.2, 26.6, 15.7, -0.6, 2.0, -1.3]}, "relaxation_volume_Å3": {"HSE06": 21.2, "DD-r²SCAN": 20.7, "r²SCAN": 20.9}, "relaxation_volume_with_the_Fermi_level_at_the_conduction_band_Å3": {"HSE06": 43.4, "DD-r²SCAN": 42.1, "r²SCAN": 42.6}, "slopes_of_the_formation_energy": {"meV_per_%_of_biaxial_strain": {"(0 0 1)": {"HSE06": -450, "DD-r²SCAN": -480, "r²SCAN": -433}}, "meV_per_%_of_strain_under_uniaxial_stress": {"[1 0 0]": {"HSE06": -145, "DD-r²SCAN": -167, "r²SCAN": -140}}}}, {"charge": 1, "net_spin_μB": 0, "structure_in_HSE06": {"point_group_within_0.1_Å": "m", "in_words": "One C has 4 Ga at 1.83 to 1.95 Å, and lies on a site of O, which in the perfect crystal has 3 neighbours at a mean 1.91 Å. One Ga lies between the sites, with 3 O at 1.84 to 1.99 Å and 1 C at 1.88 Å. One Ga lies between the sites, with 1 C at 1.83 Å, 3 O at 1.87 to 1.93 Å and 1 Ga at 2.52 Å. A site of Ga, which in the perfect crystal has 4 neighbours at a mean 1.84 Å, is empty, with 1 C at 1.81 Å and 3 O at 1.98 to 2.09 Å from its middle. The host's other largest moves are Ga by 0.61 Å.", "nearest_atoms_Å": ["Ga -1.26 0.00 -0.22", "Ga 1.42 0.01 -0.16", "C 0.08 0.00 1.08", "O -1.36 1.60 -1.13", "O -1.36 -1.61 -1.12", "O 1.33 0.00 -2.03", "O 2.69 1.45 -0.12", "O 2.70 -1.44 -0.13", "Ga -0.14 1.54 2.25", "Ga -0.14 -1.54 2.25", "O -3.24 -0.01 -0.12", "Ga 3.37 0.00 -1.77"]}, "Bader_charges_and_volumes_in_HSE06": "C -1.63 e and 13.0 Å³; Ga +1.72 e and 8.3 Å³; Ga +1.61 e and 9.3 Å³", "elastic_dipole_eV": {"HSE06": [27.8, 17.9, 24.9, 0.0, -1.7, 0.0], "DD-r²SCAN": [29.9, 19.1, 26.3, 0.0, -1.8, 0.0], "r²SCAN": [27.6, 17.8, 24.9, 0.0, -1.7, 0.0]}, "relaxation_volume_Å3": {"HSE06": 21.4, "DD-r²SCAN": 20.9, "r²SCAN": 21.3}, "relaxation_volume_with_the_Fermi_level_at_the_conduction_band_Å3": {"HSE06": 28.8, "DD-r²SCAN": 28.1, "r²SCAN": 28.5}, "slopes_of_the_formation_energy": {"meV_per_%_of_biaxial_strain": {"(0 0 1)": {"HSE06": -304, "DD-r²SCAN": -322, "r²SCAN": -294}}, "meV_per_%_of_strain_under_uniaxial_stress": {"[1 0 0]": {"HSE06": -140, "DD-r²SCAN": -153, "r²SCAN": -136}}}}], "levels": [{"transition": "(+3/+1)", "notes": ["These charges' lowest forms are different centres, on unlike sites. So this level and its shifts hold only if the defect can move from one to the other."], "above_the_valence_band_eV": {"HSE06": 1.98, "DD-r²SCAN": 2.63, "r²SCAN": 1.06}, "growth_of_its_distance_from_the_valence_band_meV_per_GPa": {"HSE06": 1, "DD-r²SCAN": 1, "r²SCAN": 1}, "growth_of_its_distance_from_the_conduction_band_meV_per_GPa": {"HSE06": 46, "DD-r²SCAN": 44, "r²SCAN": 44}}], "agreement_of_the_methods": "Each of the defect's volumes and slopes has 3 methods. Of the 9 that aren't close to zero, they agree on every sign, and their range is a median 4% of the largest size.", "series_in_HSE06": {"hydrostatic_pressure": {"volume_change_%": [-1.5, 0.0, 1.5], "pressure_GPa": [2.8, 0.0, -2.63], "band_gap_eV": [4.316, 4.19, 4.065], "charge_+3": {"change_in_formation_energy_meV": [364, 0, -358], "the_same_at_the_conduction_band_meV": [742, 0, -734], "mean_distance_from_C_to_its_1_nearest_O_Å": [1.528, 1.53, 1.531], "mean_distance_from_Ga_to_its_3_nearest_O_Å": [1.902, 1.906, 1.91], "mean_distance_from_Ga_to_its_4_nearest_O_Å": [1.834, 1.84, 1.846]}, "charge_+1": {"change_in_formation_energy_meV": [368, 0, -356], "the_same_at_the_conduction_band_meV": [494, 0, -481], "mean_distance_from_C_to_its_4_nearest_Ga_Å": [1.89, 1.899, 1.907], "mean_distance_from_Ga_to_its_3_nearest_O_Å": [1.884, 1.888, 1.893], "mean_distance_from_Ga_to_its_1_nearest_C_Å": [1.818, 1.829, 1.839]}, "(+3/+1)_between_different_centres_above_the_valence_band_eV": [1.98, 1.978, 1.979]}, "biaxial_strain_on_(0 0 1)": {"strain_%": [-2.0, -1.0, 0.0, 1.0, 2.0], "stress_GPa": [-7.17, -3.62, 0.0, 3.62, 7.17], "volume_change_per_unit_strain": 1.39, "band_gap_eV": [4.386, 4.293, 4.19, 4.038, 3.861], "rise_of_the_valence_top_beyond_its_mean_slope_meV": [-2, -1, 0, 41, 98], "charge_+3": {"change_in_formation_energy_meV": [874, 440, 0, -324, -607], "the_same_at_the_conduction_band_meV": [1462, 748, 0, -780, -1595], "mean_distance_from_C_to_its_1_nearest_O_Å": [1.534, 1.532, 1.53, 1.528, 1.526], "mean_distance_from_Ga_to_its_3_nearest_O_Å": [1.898, 1.902, 1.906, 1.91, 1.914], "mean_distance_from_Ga_to_its_4_nearest_O_Å": [1.831, 1.836, 1.84, 1.845, 1.849]}, "charge_+1": {"change_in_formation_energy_meV": [601, 302, 0, -262, -508], "the_same_at_the_conduction_band_meV": [797, 405, 0, -414, -837], "mean_distance_from_C_to_its_4_nearest_Ga_Å": [1.889, 1.893, 1.899, 1.905, 1.912], "mean_distance_from_Ga_to_its_3_nearest_O_Å": [1.88, 1.883, 1.888, 1.895, 1.901], "mean_distance_from_Ga_to_its_1_nearest_C_Å": [1.82, 1.824, 1.829, 1.833, 1.838]}, "(+3/+1)_between_different_centres_above_the_valence_band_eV": [1.842, 1.909, 1.978, 2.009, 2.028]}, "uniaxial_stress_along_[1 0 0]": {"strain_%": [-1.0, 0.0, 1.0], "stress_GPa": [-1.6, 0.0, 1.59], "volume_change_per_unit_strain": 0.39, "band_gap_eV": [4.221, 4.19, 4.157], "charge_+3": {"change_in_formation_energy_meV": [123, 0, -132], "the_same_at_the_conduction_band_meV": [216, 0, -231], "mean_distance_from_C_to_its_1_nearest_O_Å": [1.532, 1.53, 1.528], "mean_distance_from_Ga_to_its_3_nearest_O_Å": [1.904, 1.906, 1.909], "mean_distance_from_Ga_to_its_4_nearest_O_Å": [1.84, 1.84, 1.841]}, "charge_+1": {"change_in_formation_energy_meV": [134, 0, -138], "the_same_at_the_conduction_band_meV": [165, 0, -171], "mean_distance_from_C_to_its_4_nearest_Ga_Å": [1.901, 1.899, 1.897], "mean_distance_from_Ga_to_its_3_nearest_O_Å": [1.887, 1.888, 1.89], "mean_distance_from_Ga_to_its_1_nearest_C_Å": [1.832, 1.829, 1.827]}, "(+3/+1)_between_different_centres_above_the_valence_band_eV": [1.984, 1.978, 1.975]}}, "run_times": ["HSE06 relaxation and search for lower states of the perfect supercell, in the DFT code (170 atoms): 29 s on one H200.", "HSE06 relaxation and search for lower states, in the DFT code, 2 runs (171 atoms): 30 s each on one H100.", "HSE06 relaxations and searches for lower states under strain of the perfect supercell, in the DFT code, 2 runs (170 atoms): 53 to 57 s each on one H200.", "HSE06 relaxations and searches for lower states under strain of the perfect supercell, in the DFT code (170 atoms): 91 s on one H100.", "HSE06 relaxations and searches for lower states under strain, in the DFT code, 2 runs (171 atoms): 191 to 194 s each on one H100.", "DD-r²SCAN relaxation and search for lower states of the perfect supercell, in the DFT code (170 atoms): 42 s on one H200.", "DD-r²SCAN relaxation and search for lower states, in the DFT code, 2 runs (171 atoms): 41 to 48 s each on one H100.", "r²SCAN relaxation and search for lower states of the perfect supercell, in the DFT code (170 atoms): 139 s on 8 vCPUs (AMD EPYC).", "r²SCAN relaxation and search for lower states, in the DFT code, 2 runs (171 atoms): 199 to 220 s each on 8 vCPUs (AMD EPYC 9755)."]}